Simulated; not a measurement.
{"formula": "Cs2BeP2Se6", "space_group": "C2/c", "property": "Bader charges", "method": {"name": "r²SCAN+rVV10, with Bader's analysis of the density", "program": "our DFT code", "known_error": "In our tests on over 100 crystals, our DFT code's and VASP's mean charges of an element differed by 0.01 e in the median, and by about 0.3 e at most, in perchlorates, where our DFT code's match a calculation with all the electrons."}, "notes": ["Sites are numbered by element in the order of the structure's list, and are given only where an element's atoms differ by 0.05 e or more.", "A Bader charge is not an oxidation state: in a salt it's usually smaller, and in an alloy it also counts how the atoms share the space.", "Our own script averages the atoms' charges, and gives any maximum of the density on a bond between two like atoms of a non-metal or metalloid to those atoms.", "The remaining notes are on the crystal's structure and ground state.", "The gap in r²SCAN+rVV10 is typically 20 to 30% too narrow, by our tests."], "values": {"mean_charges_e": {"Cs": 0.81, "Be": 1.62, "P": 0.41, "Se": -0.68}, "charges_of_unlike_sites_e": {"Se1": -0.77, "Se2": -0.72, "Se3": -0.53}, "mean_basin_volumes_Å3": {"Cs": 37.5, "Be": 2.5, "P": 14.7, "Se": 35.2}}, "structure": {"cell": {"a": 9.075, "b": 12.127, "c": 12.22, "beta": 108.92}, "sites": [["Cs", "8f", 0.0485, 0.1518, 0.0982], ["Be", "4e", 0, 0.5394, 0.25], ["P", "8f", 0.1246, 0.4728, 0.5348], ["Se", "8f", 0.1007, 0.3401, 0.6526], ["Se", "8f", 0.1686, 0.4178, 0.375], ["Se", "8f", 0.216, 0.0976, 0.8718]], "relaxed_in": "r²SCAN+rVV10", "starting_structure": "a guess, made by putting other elements into another crystal's structure, and relaxing or resizing it with learned potentials"}, "ground_state": {"method": "r²SCAN+rVV10", "program": "our DFT code", "energy_above_hull_meV_per_atom": 0, "magnetic_order": "none"}, "notes_on_the_results": {"notes": ["The remaining notes are on the crystal's structure and ground state.", "The crystal's relaxation began in space group P-1 with 22 atoms in the primitive cell, and ended within 0.03 Å of the higher symmetry of space group C2/c."]}, "run_times": {"this_property": ["Our DFT code, r²SCAN+rVV10 single point with Bader charges (22 atoms, 75 k-points): 38 s on 16 vCPUs (Intel Xeon)."]}}